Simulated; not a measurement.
{"reaction": "SiH2IOH + H2O → SiH2(OH)2 + HI", "what": "Protolysis in the gas: the OH of H2O takes the place of I on Si, and that leaves with its H.", "about": "One reaction of two uncharged molecules in the gas. The first is a precursor for atomic layer or chemical vapour deposition, a fragment of one or the product of its earlier exchanges, and the other a co-reactant, etchant, by-product or radical that it may meet. Such reactions run where doses overlap, and are only analogues of those on a surface. The reaction was listed by rule, so the same pair may react faster in another way, and its molecules may never have been made. Each is taken as a monomer, though some, such as BH3 and many of Al's, dimerise. Formulas show which atoms are joined, and no multiple bonds.", "method": {"program": "PySCF 2.15.1, in Gaussian basis sets with density fitting. Elements beyond Kr have scalar-relativistic core potentials, and lighter ones no relativity.", "search": "The learned potential OrbMol-v2 searched each molecule's shapes, conformers and spins. It sought the path from random guesses with the bonds half made, and by drawing the free molecules together, and followed each saddle down on both sides. Isomers of one complex are taken to interconvert freely.", "structures": "The lowest few forms of each molecule and the lowest path's saddles were relaxed in ωB97X-D3(BJ), in def2-TZVP with def2-SVP on C and H. So were that path's intermediates, and the reactants' complex and the deepest one where the potential binds them by over 34 kJ/mol, in one whole spin. That functional also gave the harmonic vibrations (by finite differences), the dipoles, the Mayer bond orders and the Hirshfeld charges, whose free atoms are spherical, spin-restricted Hartree–Fock ones.", "energies": "Single points on those structures in def2-TZVPD, with no counterpoise correction. ωB97M-V is the main method, and each molecule has the spin that is lowest in it. Open shells are unrestricted, and so is a singlet saddle, pair's complex or molecule with a partly filled d shell, where ωB97X-D3(BJ) finds that lower. Those states were tested for stability only in that functional, from which the others start. The d⁰ molecules of Cr, Ru and Os were tested too, unless a doubt says otherwise, but are taken as open shells only where all four functionals prefer that by 8 kJ/mol or more, since exact exchange favours it. Other singlet molecules are restricted and untested. r²SCAN has no exact exchange, and usually puts barriers too low. Spin–orbit coupling is left out, but for the levels of free O, OH and halogen atoms, which are from separate first-order PBE0 runs in our DFT code.", "CCSD(T)": "On restricted Hartree–Fock orbitals with a frozen core, in def2-TZVPP, plus MP2's change on going to def2-QZVPP. It isn't extrapolated to a complete basis. Transition metals' outer s and p shells, and the d shells of Ga to Br and In to I, are correlated in these valence bases with no counterpoise correction, which overbinds their saddles and complexes (by up to 26 kJ/mol, or 39%, in a few tests in MP2).", "thermal_terms": "Ideal gases at 1 bar, of rigid rotors with unscaled harmonic vibrations, each in one conformer. The entropy of modes under about 100 cm⁻¹ is damped by Grimme's formula. All the methods share these terms.", "rates": "Transition-state theory from the free reactants over each saddle, with Eckart's tunnelling. That is in series with their meeting, as hard spheres 5 Å across, and with the products' parting, by detailed balance with such a meeting (or for a single product, with its falling apart at kT/h). They're forward rates, in the limit of high pressure, with any complex in a steady state. An error of 10 kJ/mol changes one eightfold at 300 °C. The shared entropies' error can be tenfold too, and isn't in the spread."}, "known_errors": ["Against measurements on small molecules, ωB97M-V missed three of our five marks. Its reaction enthalpies are off by 7 kJ/mol on average (8%) in 27 cases with no transition metal, which passed, and by 20 (24%) in 14 with one, which missed. Its 16 rates of abstraction are off threefold on average, which passed. Its 12 other rates are off twentyfold, and their changes between like cases by 106%, which missed. The worst are its only two of transition metals: Ti(NMe2)4 with NH3 is ten million times too slow, for no known reason, and Fe(CO)4 with H2, which changes spin, 20,000 times too fast. Its 20 activation energies are off by 7 kJ/mol (42%), which missed. In that order CCSD(T), which lacks that Ti case, is off by 6%, 16%, elevenfold, eightfold and 21%. Four more cases have no calculated rate. Nearly all the rates are of silanes and germanes, and none is of Mo, W, Ru, Rh or Ir, nor of an exchange between centres, a silylation, an addition to an oxo or a transfer of O.", "In 47 random cases with a rate, most of them small, a separate search from other random starts gave one over ten times higher in 1 (2%), by 300,000 times, and over ten times lower in 2.", "DFT refines only the potential's lowest saddle for a stage, unless that fails. "], "molecules": {"SiH2IOH": {"spin": "singlet", "reacting_bonds": ["Si–I 2.43 Å, order 1.13"], "charges_e": ["Si +0.37"], "dipole_D": 1.26, "symmetry_number": 1}, "H2O": {"spin": "singlet", "reacting_bonds": ["H–O 0.96 Å, order 1.00"], "dipole_D": 2.05, "symmetry_number": 2}, "SiH2(OH)2": {"spin": "singlet", "reacting_bonds": ["Si–O 1.65 Å, order 1.20"], "charges_e": ["Si +0.46"], "dipole_D": 1.02, "symmetry_number": 2}, "HI": {"spin": "singlet", "reacting_bonds": ["H–I 1.61 Å, order 0.99"], "dipole_D": 0.51, "symmetry_number": 1}}, "reaction_enthalpy_at_298_K_kJ_mol": {"ωB97M-V": -27.9, "PW6B95-D3(BJ)": -23.6, "PBE0-D3(BJ)": -16.0, "r²SCAN-D4": -24.9, "CCSD(T)": -27.3, "range": "11.9 kJ/mol, 50% of their mean size", "signs": "agree"}, "of_which_zero_point_kJ_mol": -6.4, "reaction_entropy_at_298_K_J_mol_K": -14.7, "ωB97M-V_reaction_free_energy_at_1_bar_kJ_mol": {"100 °C": -22.4, "200 °C": -21.0, "300 °C": -19.7, "400 °C": -18.4}, "paths": [{"whole_spin": "singlet", "tries": 264, "path": "The lowest found. A lower one may exist.", "stages": [{"saddle_between": "the reactants' complex and the products' complex, by descents in DFT", "imaginary_mode_cm-1": "87i", "enthalpy_over_the_free_reactants_at_298_K_kJ_mol": {"ωB97M-V": 41.4, "PW6B95-D3(BJ)": 43.1, "PBE0-D3(BJ)": 40.1, "r²SCAN-D4": 37.5, "CCSD(T)": 49.0, "range": "11.5 kJ/mol, 27% of their mean size", "signs": "agree"}, "of_which_zero_point_kJ_mol": 7.6, "entropy_at_298_K_J_mol_K": -158.0, "parting": ["Si–I 2.94 Å, order 0.52", "H–O 1.02 Å, order 0.77"], "forming": ["Si–O 1.81 Å, order 0.74", "H–I 2.22 Å, order 0.27"], "charge_on_the_first_reactants_atoms_e": -0.27, "structure_Å": "O 0.00 0.00 0.00; H 0.42 0.83 0.24; Si -0.21 -1.11 1.23; H -1.61 -1.05 1.66; H 0.89 -0.82 2.16; I -0.14 -3.66 2.70; O -0.02 -2.43 0.01; H 0.56 -2.24 -0.75; H 0.13 -3.29 0.53"}], "lowest_complexes_found": [{"what": "the reactants' complex", "enthalpy_over_the_free_reactants_at_298_K_kJ_mol": {"ωB97M-V": -29.1, "PW6B95-D3(BJ)": -27.6, "PBE0-D3(BJ)": -31.2, "r²SCAN-D4": -31.2, "range": "3.6 kJ/mol, 12% of their mean size", "signs": "agree"}, "entropy_at_298_K_J_mol_K": -125.0, "parting": ["Si–I 2.45 Å, order 1.05", "H–O 0.97 Å, order 0.97"], "forming": ["Si–O 3.61 Å, order 0.00", "H–I 2.93 Å, order 0.04"], "charge_on_the_first_reactants_atoms_e": -0.08}]}], "rates": {"°C": [100, 200, 300, 400], "log10_rate_constant_cm3_per_molecule_and_s": {"ωB97M-V": [-20.5, -19.1, -18.1, -17.4], "PW6B95-D3(BJ)": [-20.7, -19.2, -18.3, -17.6], "PBE0-D3(BJ)": [-20.3, -18.9, -18.0, -17.3], "r²SCAN-D4": [-19.9, -18.6, -17.8, -17.1], "CCSD(T)": [-21.5, -19.9, -18.8, -18.0], "range": [1.6, 1.3, 1.0, 0.9]}, "ωB97M-V_log10_chance_per_collision": [-11.2, -9.8, -8.9, -8.3], "ωB97M-V_limited_at_300_°C_by": "a saddle", "ωB97M-V_tunnelling_factor_at_the_highest_saddle": [1.0, 1.0, 1.0, 1.0]}, "run_times": ["search over shapes, conformers and spins, with the learned potential OrbMol-v2, 4 runs (2 to 7 atoms): 7 to 27 s each on 4 vCPUs (AMD EPYC, Intel Xeon).", "ωB97X-D3(BJ) relaxations and vibrations, and single points in four functionals, in PySCF, 4 runs (2 to 7 atoms): 11 to 127 s each on 4 vCPUs (AMD EPYC, Intel Xeon).", "search for a reaction's path, with the learned potential OrbMol-v2, 2 runs (9 atoms): 189 to 430 s each on 16 vCPUs (AMD EPYC).", "ωB97X-D3(BJ) saddle search and vibrations, and single points in four functionals, in PySCF (9 atoms): 895 s on 8 vCPUs (AMD EPYC).", "ωB97X-D3(BJ) relaxation of a complex, its vibrations, and single points in four functionals, in PySCF (9 atoms): 439 s on 8 vCPUs (Intel Xeon).", "CCSD(T) in a triple-zeta basis, and MP2 in that and a quadruple-zeta one, in PySCF, 2 runs (6 to 9 atoms): 122 to 364 s each on 8 vCPUs (AMD EPYC).", "CCSD(T) in a triple-zeta basis, and MP2 in that and a quadruple-zeta one, in PySCF, 3 runs (2 to 7 atoms): 5 to 105 s each on 4 vCPUs (AMD EPYC)."]}